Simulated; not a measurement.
{"title": "Al dissolved in tetragonal W₂N", "series": ["Al in conducting nitrides, between the sites", "Al in conducting nitrides, on a metal's site", "Al in conducting nitrides, on a non-metal's site", "Guests in tetragonal W₂N, between the sites", "Guests in tetragonal W₂N, on the N site", "Guests in tetragonal W₂N, on the W site"], "method": "Plane-wave PAW DFT in our DFT code, in a neutral periodic cell of the ideal crystal, of fixed size, at 0 K, with no zero-point energy or spin–orbit coupling. The learned potentials PET-MAD-S 1.6 and PET-OMat-S 1.0 proposed starting structures, and give none of the values. r²SCAN relaxed them with quicker settings: a 2×2×2 k-mesh, a smearing of 0.2 eV, coarser grids, larger cores for a host's late metals, and plane waves that fade out around 390 eV. r²SCAN's energies are single points at those structures, on a 6×6×6 mesh (interpolated from a coarser one) with that cutoff at 510 eV and a search for lower electronic and magnetic states, and are extrapolated from a smearing of 0.1 eV to none. PBEsol, RPBE and optB86b-vdW gave single points on the coarse mesh, with spin only where r²SCAN has moments and with those structures stretched to each one's own lattice, and take r²SCAN's correction for the mesh.", "definitions": "A solution energy is that of putting one guest atom in the crystal, and is positive where that costs energy. The guest comes from face-centred cubic Al. A removed host atom joins its own pure element (body-centred cubic W; N₂ gas), so energies for different sites aren't for one equilibrium. A relaxation volume is by how much the defect would swell the crystal at a fixed shape (which the bulk modulus also assumes), from the cell's pressure. The strain energy is roughly what that swelling would take off the solution energy, and hasn't been taken off.", "known_errors": "These solution energies haven't been checked against measurements. In tests, a final mesh 1.6 times as dense moved 9 solution energies by 0.03 eV on average (0.9% of their size, and 0.06 eV at most). Cells of twice the size moved 15 solution energies by 0.05 eV on average (1.4% of their size, and 0.19 eV at most). VASP in our DFT code's place moved 9 solution energies by 0.01 eV on average (0.3% of their size, and 0.03 eV at most).", "doubts": ["Some of these results are doubtful; see the notes after them."], "host": {"name": "tetragonal W₂N", "structure": "β-Mo₂N type, which is rock salt with ordered vacancies on half the nitrogen sites", "space_group": "I4_1/amd (141)", "r²SCAN lattice constants, Å": [4.288, 4.288, 7.86], "r²SCAN bulk modulus, GPa": 364, "supercell": "96 sites, at least 11.63 Å from their images", "formation energy, eV per atom": {"r²SCAN": -0.11, "PBEsol": -0.22, "RPBE": 0.06, "optB86b-vdW": -0.2}, "r²SCAN mean Bader charges, e": {"W": 0.84, "N": -1.68}}, "sites": {"on the W site": {"solution energy, eV": {"against pure W": {"r²SCAN": -0.63, "PBEsol": -0.55, "RPBE": -0.62, "optB86b-vdW": -0.56}}, "agreement": "r²SCAN, PBEsol, RPBE and optB86b-vdW put it from -0.63 to -0.55 eV, a spread of 13% of r²SCAN's value.", "in r²SCAN": {"guest's nearest atoms' distances, Å": {"N": [2.02, 2.14, 2.14]}, "guest's Bader charge, e": 2.0, "guest's Bader volume, Å³": 5.7, "guest's moment, μB": 0.0, "relaxation volume, Å³": -1.1, "those distances in the perfect crystal, Å": {"N": [2.11, 2.15, 2.15], "W": [2.72, 2.72]}, "guest's distance from the site, Å": 0.01, "largest move of a host atom, Å": 0.09, "strain energy of the fixed cell, eV": 0.0, "atoms around the guest (x y z from it, Å)": "N 0.00 0.00 -2.02; N 0.00 2.13 -0.15; N 0.00 -2.13 -0.15; W 2.19 0.00 1.65; W -2.19 0.00 1.65; W 2.13 0.00 -1.93; W -2.13 0.00 -1.93; W 0.00 -2.15 1.97; W 0.00 2.15 1.97; W 2.14 -2.20 -0.29; W -2.14 2.20 -0.29; W 2.14 2.20 -0.29; W -2.14 -2.20 -0.29; W 0.00 2.15 -2.24; W 0.00 -2.15 -2.24"}}, "on the N site": {"solution energy, eV": {"against pure N": {"r²SCAN": 6.32, "PBEsol": 6.37, "RPBE": 5.27, "optB86b-vdW": 6.19}}, "agreement": "r²SCAN, PBEsol, RPBE and optB86b-vdW put it from 5.27 to 6.37 eV, a spread of 17% of r²SCAN's value.", "in r²SCAN": {"guest's nearest atoms' distances, Å": {"W": [2.3, 2.3, 2.4, 2.4, 2.52, 2.52, 2.8, 2.81], "N": [2.8, 2.8]}, "guest's Bader charge, e": 1.57, "guest's Bader volume, Å³": 5.5, "guest's moment, μB": 0.0, "relaxation volume, Å³": 15.4, "those distances in the perfect crystal, Å": {"W": [2.11, 2.11, 2.15, 2.15, 2.15, 2.15]}, "guest's distance from the site, Å": 0.53, "largest move of a host atom, Å": 0.57, "strain energy of the fixed cell, eV": 0.23, "atoms around the guest (x y z from it, Å)": "W 0.65 2.20 0.10; W -2.20 -0.65 -0.08; W 0.42 -0.49 -2.31; W 0.48 -0.42 2.31; W 2.50 -0.32 0.06; W 0.32 -2.50 -0.05; N -1.75 -0.40 -2.14; N 0.40 1.75 2.15; W -1.53 1.65 -1.67; W -1.65 1.53 1.68; N 2.51 -0.36 -2.06; N 0.36 -2.51 2.06"}}, "added, as an interstitial": {"solution energy, eV": {"r²SCAN": 6.34, "PBEsol": 6.39, "RPBE": 5.9, "optB86b-vdW": 6.1}, "agreement": "r²SCAN, PBEsol, RPBE and optB86b-vdW put it from 5.90 to 6.39 eV, a spread of 8% of r²SCAN's value.", "in r²SCAN": {"form": "The guest is on a site of N, 0.51 Å from its centre. An atom of N (2.9 Å from the guest) lies off the sites, 2.06 Å from an atom of W.", "guest's nearest atoms' distances, Å": {"W": [2.29, 2.32, 2.33, 2.42, 2.5, 2.51, 2.7], "N": [2.7, 2.91, 2.97]}, "guest's Bader charge, e": 1.63, "guest's Bader volume, Å³": 5.4, "guest's moment, μB": 0.0, "relaxation volume, Å³": 21.2, "atoms around the guest (x y z from it, Å)": "W -0.57 2.19 -0.34; W -0.34 -0.55 2.23; W 2.21 -0.70 -0.13; W -0.49 -0.36 -2.34; W -2.46 -0.32 -0.27; W -0.27 -2.50 -0.12; N 1.82 -0.44 1.95; W 1.59 1.64 1.44; N 1.90 -0.38 -2.17; N -0.30 1.76 -2.37; N -2.44 -0.36 1.84; W 1.79 1.94 -1.92; N -0.25 -2.47 -2.23; W -2.47 1.80 1.61", "strain energy of the fixed cell, eV": 0.44}}}, "notes_on_the_results": {"doubts": ["In r²SCAN this ideal crystal would gain by forming vacancies at any chemical potentials, so a real one probably differs from it, and nothing is given for an equilibrium.", "With the quicker settings r²SCAN also found a structure 0.67 eV under the lowest interstitial, in which the whole cell has distorted. It isn't counted."]}, "run_times": ["r²SCAN relaxation of the perfect supercell, in our DFT code (96 atoms): 58 s on 16 vCPUs (AMD EPYC).", "r²SCAN single points at the full cutoff, on the fine mesh with a search for lower electronic states, and on the coarse mesh, in our DFT code, 6 runs (96 to 97 atoms): 834 to 1,523 s each on 16 vCPUs (AMD EPYC).", "single points in PBEsol, RPBE, optB86b-vdW, in our DFT code, 4 runs (96 to 97 atoms): 110 to 425 s each on 8 vCPUs (AMD EPYC).", "relaxations of a reference crystal or molecule in each functional, in our DFT code, 8 runs (1 to 6 atoms): 6 to 37 s each on 8 vCPUs (AMD EPYC, Intel Xeon).", "a search for single sites' forms with the learned potential PET-MAD-S 1.6, which only proposes structures, 2 runs (96 atoms): 180 to 218 s each on 4 vCPUs (AMD EPYC).", "r²SCAN relaxations of one site, in our DFT code, 2 runs (96 atoms): 98 to 99 s each on 8 vCPUs (AMD EPYC).", "a search for forms and paths with the learned potential PET-MAD-S 1.6, which only proposes structures, 2 runs (97 atoms): 2,752 to 4,753 s each on 8 vCPUs (AMD EPYC).", "a stretch of the search for the lowest path, which is many r²SCAN relaxations and elastic bands, in our DFT code, 2 runs (97 atoms): 1,268 to 2,868 s each on 16 vCPUs (AMD EPYC).", "single points in HSE06, in our DFT code (97 atoms): 41 s on one H200."]}